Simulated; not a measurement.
{"formula": "RaRhF6", "space_group": "R-3m", "property": "magnetic ordering temperature, exchange couplings and magnons", "method": {"name": "r²SCAN fit to collinear orders' energies, with a classical Monte Carlo", "program": "The DFT code and UppASD 6.0.2", "known_error": "On insulators in our tests, it came within a quarter of the measured ordering temperature for 8 of 17, and was mostly too high."}, "notes": ["These values belong to the calculated collinear order, which may well not be the real one, and another order would have others.", "The couplings are from the energies of collinear orders, with the relaxed crystal held. 16 runs were made, in cells of up to 32 atoms. The k-meshes have 40 to 80 points. The order's distortion, which is averaged out of the structure, is left out of these runs too. It lowers the calculated order, so the model can understate that order's stability and its ordering temperature.", "The Curie–Weiss temperature is much rougher than an ordering temperature, and can have the wrong sign where couplings compete.", "With the same couplings, quantum spins S would have mean-field and Curie–Weiss temperatures (S + 1)/S times as large as these classical ones.", "The values leave out spin–orbit coupling.", "The remaining notes are on the crystal's structure and ground state.", "Nearly all the compounds of Ra from which the hull is built are copies of like elements' compounds, so a missing competing phase is likelier than usual.", "The magnetic orders were compared without spin–orbit coupling, which is strong on Rh, and can change which is lowest.", "r²SCAN can choose the wrong magnetic order, or give one to a crystal that really has none."], "caution": "Some of these results are doubtful; see the notes after them.", "values": {"curie_temperature_K": null}, "structure": {"cell": {"a": 7.602, "c": 7.353}, "sites": [["Ra", "3a", 0, 0, 0], ["Rh", "3b", 0, 0, 0.5], ["F", "18h", 0.1159, 0.8841, 0.6581]], "relaxed_in": "r²SCAN", "starting_structure": "a guess, made by putting other elements into another crystal's structure, with its cell estimated from like compounds, by learned potentials and a fit to DFT's volumes"}, "ground_state": {"method": "r²SCAN", "program": "dft", "energy_above_hull_meV_per_atom": 0, "magnetic_order": "ferromagnetic", "kind_of_order_is_decided_in_this_method": false}, "notes_on_the_results": {"notes": ["The fit is too poor for any of the figures below to be given as a value. Such a misfit comes from couplings of more than two spins, from orbitals that are filled differently in different orders, or from longer couplings than could be fitted.", "They are fitted to E = −Σ J e·e over pairs of unit vectors, so a positive J favours parallel spins. There are 5 couplings, out to 9.1 Å, which take in those of longer bonds. Of the couplings, 3 are too small to tell from none, and taken as none. The fit misses the energies by 22 meV per spin, where those energies span 110 meV per spin. The spins are Rh 1.0 μB, by the orders' net moments.", "The chief couplings in meV, each with the first atom's number of such neighbours: Rh–Rh −14.4 (6 at 7.60 Å), +9.7 (6 at 9.11 Å).", "All of one atom's couplings add up to: Rh −28.3 meV.", "Cooled in UppASD, the model ends in another collinear order, 58 meV per spin below this order. In that state the Rh–Rh pairs at 7.60 Å that are parallel in this order have a mean cosine of −0.33.", "In a classical Monte Carlo (UppASD) the cooled state orders at 226 K, against 336 K in mean field. That state isn't the collinear order that was calculated. The order's stiffness depends on distant couplings, which stand in for all longer ones, so the Monte Carlo's figure is rough. The Curie–Weiss temperature is −110 K for these classical spins.", "The remaining notes are on the crystal's structure and ground state.", "The magnetic order is undecided, since the lowest states are too close to rank with confidence.", "A distortion to a lower symmetry strains the crystal by up to 2.2% and shifts atoms by up to 0.02 Å, which is averaged out in the structure that is given.", "Without a U, the gap in r²SCAN of a compound with moments on an open d shell can be several times too narrow."]}, "run_times": {"this_property": ["r²SCAN single point, 14 runs (spin-polarised): from 25 s (16 atoms, 75 k-points) to 16 min (32 atoms, 45 k-points) on 16 vCPUs, summing to 37 min.", "r²SCAN single point, 2 runs (16 atoms, 80 k-points, spin-polarised): 32 to 43 s each on 4 vCPUs (Intel Xeon).", "UppASD, classical Heisenberg Monte Carlo temperature scan with the model's ground state (1 spin and 6 couplings per cell, supercells of some thousands of spins): 30 s on 16 vCPUs (AMD EPYC).", "Together these used 10 vCPU-hours."]}}